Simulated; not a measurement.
{"formula": "Ti4Bi2P", "space_group": "I4/mcm", "property": "plasma frequency and Fermi velocity", "method": {"name": "r²SCAN", "program": "The DFT code and BoltzTraP2 26.3.1", "known_error": "In our tests on 28 metals, its plasma frequencies missed the measured ones by 13% in the median and were mostly too high, most of all in the magnets Fe and FeSn, at 1.7 and 2.6 times the measured."}, "notes": ["BoltzTraP2 interpolated the bands from 560 irreducible k-points. The sums over the Fermi surface are at 300 K, without spin–orbit coupling. The plasma frequency is Drude's, unscreened. All electrons are taken to have one mean free path λ, which isn't calculated. Correlations that make electrons heavier are left out."], "structure": {"cell": {"a": 10.45, "c": 4.88}, "sites": [["Ti", "16k", 0.0788, 0.1933, 0], ["Bi", "8h", 0.1414, 0.6414, 0], ["P", "4a", 0, 0, 0.25]], "relaxed_in": "r²SCAN", "starting_structure": "a guess, made by putting other elements into another crystal's structure, and relaxing or resizing it with learned potentials"}, "values": {"plasma_frequency_eV": 2.26, "rms_fermi_velocity_1e5_m_per_s": 2.21, "resistivity_times_mean_free_path_1e-16_ohm_m2": 23.5, "lowest_plasma_frequency_eV": 1.92, "highest_plasma_frequency_eV": 2.81, "resistivity_times_mean_free_path_along_best_axis_1e-16_ohm_m2": 16.0, "resistivity_times_mean_free_path_along_worst_axis_1e-16_ohm_m2": 30.5}, "ground_state": {"method": "r²SCAN", "program": "dft", "energy_above_hull_meV_per_atom": 1, "magnetic_order": "none"}, "notes_on_the_results": {"notes": ["The plasma frequency is 1.92 eV in the ab plane and 2.81 along c, with a root mean square of 2.26. On their own k-mesh, these sums have 0.76 states per eV and atom at the Fermi level.", "The resistivity times λ is 30.5 × 10⁻¹⁶ Ω m² in the ab plane and 16.0 along c, with a harmonic mean of 23.5."]}, "run_times": {"this_property": ["r²SCAN single point with band energies, 7 runs (14 atoms, 160 k-points): from 10 s (bands at 42 k-points) to 51 s (bands at 320 k-points) on 16 vCPUs, summing to 3.4 min.", "BoltzTraP2, band interpolation and Boltzmann transport, 4 runs (14 atoms): from 4 s (10 bands, 42 irreducible k-points) to 5 s (9 bands, 560 irreducible k-points) on 4 vCPUs (Intel Xeon), summing to 17 s.", "Together these used 56 vCPU-minutes."]}}